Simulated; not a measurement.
{"material": "I4/mcm Mo₅Si₃(110) on C2/c LaNbO₄(110)", "family": "metals on semiconductors and insulators", "design": {"substrate": "LaNbO4", "film": "Mo5Si3", "fit": 1}, "method": "One abrupt interface between two stoichiometric slabs in vacuum, at 0 K, with the film strained to the substrate. Indices are on the axes of each space group's standard setting. Each crystal was relaxed beforehand in r²SCAN+rVV10 in VASP. The learned potential PET-MAD ranked its faces and endings, and with D3 chose the arrangement, and but for magnetic metals and some other magnets set the film's thinning and inner displacements and each slab's far face, which DFT holds as they are. r²SCAN+rVV10 in our DFT code (PAW, 480 eV, dipole correction) relaxed up to 6 Å on each side of the interface, and the same atoms of each slab alone, for up to three pairs of endings. The values are those of the pair with the highest work of separation less the cost of its two cuts, which is the potential's less what the bare slabs gain in DFT. Band edges are those of the unstrained bulk crystals in HSE06, plus any spin–orbit shift from r²SCAN in VASP, lined up by the atoms' potentials in each slab's middle, and followed to the interface along any field there.", "check_against_measurements": {"summary": "The barriers were compared with published measurements on 249 pairs, whatever face was measured and with a pair's two barriers related by its measured gap, and were 0.45 eV off for electrons and 0.53 for holes (root mean square), with the largest misses on wide gaps. Their differences between two substrates under one metal beat predicting none, though for electrons only narrowly without the gaps of over 5 eV, but those between two metals on one substrate didn't: they were 0.44 eV off against 0.38, though 70% of those measured at 0.2 eV or more had the right sign. The works were compared with those of 62 pairs, mostly from liquid drops on ceramics or glass and then raised by 28% (the median by which the solid metals' calculated surface energies exceed their liquids' measured surface tensions), and were 0.76 J/m² too high on average, most of all on nitrides, SiC and diamond, and their differences were worse than predicting none (1.04 against 0.54 J/m²). The dipole is unchecked. Where two metals' barriers were calculated to differ by 0.65 eV or more, the measured difference was typically a third of that, so a ranking of metals is the calculation's, and may not hold in real contacts. The 25 electron barriers that were calculated at 0.6 eV or less, with 1.5 eV or more for holes, were 0.5 eV too low on average. About a fifth of the library was added after this comparison: most of its magnets, ordered alloys and semimetals, every crystal of over 24 atoms, and those with Pr, Nd or a noble gas. Eleven electron barriers with those metals, seven of them Cr's, were then 0.77 eV off, or 0.43 without Cr on BN, which was 2.2 eV too low. Three more were stopped unfinished.", "properties": {"electron barrier": {"bar": "missed, with an error in a change of substrate of 0.63 eV, against a bar of 0.40 and 1.31 for predicting no change", "least_change_taken_as_resolved": "0.65 eV"}, "hole barrier": {"bar": "missed, with an error in a change of substrate of 0.80 eV, against a bar of 0.40 and 1.71 for predicting no change", "least_change_taken_as_resolved": "0.8 eV"}}, "failed": {"a barrier's change between two metals on one substrate": "an error of 0.44 eV, against a bar of 0.40 and 0.38 for predicting no change", "work of separation": "an error in a change of 1.04 J/m², against a bar of 0.45 and 0.54 for predicting no change"}}, "known_limit": "Against measurements of liquid metals on crystals with a gap, this method's works of separation did worse than predicting no change. They are those of ideal, clean faces, and can be many times the measured ones, above all on diamond, SiC and nitrides. Our DFT code often warns that a k-mesh, which is shifted off Γ, lacks the crystal's symmetry. For 107 bulk crystals with that warning, the HSE06 gaps were within 0.1 eV of VASP's. Its effect on the slabs is untested.", "warnings": ["Nothing tests how far the two crystals would react in time, or whether this interface could be grown. Other faces, endings or oxygen contents can give very different values."], "substrate": {"formula": "LaNbO4", "space_group": "C2/c", "lattice_lengths_A": [7.321, 11.467, 5.193], "face": "(110)", "cells_in_the_ending": 1, "outer_planes_before_relaxing": "LaO, O at 0.5 Å, O at 0.8 Å, NbO at 1.4 Å", "on_the_relaxed_bare_face": "each element's outermost atom lies at a depth of 0.0 Å for O, 0.3 Å for La and 1.3 Å for Nb", "hse06_gap_eV": 5.26, "r2scan_rvv10_gap_without_spin_orbit_coupling_eV": 4.21, "spin_orbit_coupling_included": true, "bare_ionisation_energy_eV": 5.93, "bare_electron_affinity_eV": 0.67}, "film": {"formula": "Mo5Si3", "space_group": "I4/mcm", "lattice_lengths_A": [9.634, 9.634, 4.892], "face": "(110)", "cells_in_the_ending": 1, "outer_planes_before_relaxing": "Mo₂Si, Mo₂ at 1.0 Å, Mo₂Si₂ at 2.4 Å", "on_the_relaxed_bare_face": "each element's outermost atom lies at a depth of 0.0 Å for Si and 0.2 Å for Mo", "note": "The lattice lengths are the unstrained crystal's, and the bare levels the strained film's.", "bare_work_function_eV": 4.58}, "fit": "2 cells of Mo₅Si₃(110) on 2 of LaNbO₄(110), with [1-11] along [1-12], in 66.1 Å² and 160 atoms; the film is strained by +3.9% and −4.5% in the plane and +0.6% along its normal", "values": {"electron_barrier_eV": 1.28, "hole_barrier_eV": 3.98, "work_of_separation_J_per_m2": 1.32, "shortest_distance_across_A": 2.07, "interface_dipole_eV": 2.64}, "standard_errors": {}, "definitions": {"electron_barrier_eV": "The substrate's conduction edge less the Fermi level.", "hole_barrier_eV": "The Fermi level less the substrate's valence edge.", "work_of_separation_J_per_m2": "The energy to part the interface into two relaxed slabs, with the film still strained.", "shortest_distance_across_A": "The shortest distance between an atom of the substrate and one of the film.", "interface_dipole_eV": "How far joining raises the film's levels against the substrate's, from where a common vacuum level puts them."}, "search": ["the learned potential PET-MAD, with D3's dispersion, relaxed 30 placings of 3 pairs of endings, and has a work of separation of 1.32 J/m² for this one", "LaNbO₄ ends, before relaxing and in one cell of its face, in LaO, O at 0.5 Å, O at 0.8 Å, NbO at 1.4 Å", "Mo₅Si₃ ends, before relaxing and in one cell of its face, in Mo₂Si, Mo₂ at 1.0 Å, Mo₂Si₂ at 2.4 Å"], "other_endings": ["in the same DFT with Mo₅Si₃ ending in Si₂, Mo₂Si at 1.0 Å, Mo₂ at 2.0 Å, which ranks 0.48 J/m² behind: electron barrier 2.40 eV, hole barrier 2.86 eV, dipole +1.81 eV and work of separation 0.84 J/m², with a bare work function of 4.88 eV for Mo₅Si₃ and Si–O nearest across (its joined cell's furthest atom, of O, moved 0.58 Å)", "in the same DFT with Mo₅Si₃ ending in Si, Mo₂Si at 1.0 Å, Mo₂ at 2.0 Å (the cut goes through a plane of Si₂, and leaves it partly filled, with Si), which ranks 0.51 J/m² behind: electron barrier 2.18 eV, hole barrier 3.08 eV, dipole +2.05 eV and work of separation 0.99 J/m², with a bare work function of 4.89 eV for Mo₅Si₃ and Mo–O nearest across (its joined cell's furthest atom, of O, moved 0.48 Å)"], "bonding": "shortest distance across 2.07 Å (Mo–O, the film's atom first); contacts within 1.17 times their covalent radii and 0.7 Å of both atoms' shortest: Mo–O 6.0 per nm² at 2.07–2.24 Å, Si–La 3.0 per nm² at 2.99–3.47 Å, Mo–La 1.5 per nm² at 3.22 Å", "structure": {"cell_A": [[2.8, 6.368, 0.0], [-7.585, 6.368, 0.0], [0.0, 0.0, 48.0]], "symbols": "La O O O Nb O O Nb O O O La La O O O Nb O O Nb O O O La La O O O Nb O O Nb O O O La La O O O Nb O O Nb O O O La La O O O Nb O O Nb O O O La La O O O Nb O O Nb O O O La La O O O Nb O O Nb O O O La La O O O Nb O O Nb O O O La Si Si Mo Mo Si Mo Mo Mo Mo Si Si Mo Mo Si Mo Mo Si Si Mo Mo Si Mo Mo Mo Mo Si Si Mo Mo Si Mo Mo Si Si Mo Mo Si Mo Mo Mo Mo Si Si Mo Mo Si Mo Mo Si Si Mo Mo Si Mo Mo Mo Mo Si Si Mo Mo Si Mo Mo", "substrate_atoms": 96, "positions_from_the_learned_potential_A": [[0.15, 4.52, 7.56], [-3.48, 6.42, 7.24], [0.99, 2.34, 7.88], [-3.94, 9.36, 8.17], [-0.12, 0.95, 8.5], [-1.18, 6.0, 8.82], [1.33, 4.52, 9.47], [-5.04, 9.45, 9.69], [-3.58, 7.5, 10.09], [-6.11, 8.2, 10.64], [-3.86, 10.18, 10.92], [-0.08, 5.91, 11.04], [-0.28, 2.21, 12.32], [1.14, 4.27, 12.39], [-1.74, 6.26, 12.82], [-4.34, 6.93, 13.15], [-5.27, 11.33, 13.65], [-4.09, 9.92, 13.89], [0.94, 2.14, 14.44], [-5.47, 7.1, 14.68], [1.18, 5.13, 15.18], [-1.41, 5.79, 15.5], [-4.29, 7.79, 15.93], [-0.48, 3.48, 16.01], [2.11, 6.16, 17.31], [0.73, 1.86, 17.38], [-4.54, 10.22, 17.81], [0.45, 4.52, 18.14], [-5.67, 8.92, 18.64], [-4.5, 7.5, 18.87], [-1.86, 6.1, 19.43], [-0.69, 4.69, 19.67], [0.78, 2.71, 20.17], [-4.21, 9.75, 20.49], [0.49, 5.38, 20.92], [-3.28, 7.46, 20.95], [-5.9, 10.08, 22.25], [-2.14, 5.75, 22.34], [-5.14, 7.79, 22.48], [-0.1, 2.35, 23.28], [-5.96, 6.47, 23.48], [0.39, 5.29, 23.84], [-4.56, 9.75, 24.48], [-3.14, 8.63, 25.02], [-6.85, 6.94, 25.03], [-4.18, 7.39, 26.08], [-0.1, 3.72, 26.18], [1.95, 5.16, 25.61], [-5.04, 4.52, 7.56], [1.71, 6.42, 7.24], [-1.4, 8.71, 7.88], [-1.54, 2.99, 8.17], [-2.51, 7.32, 8.5], [-6.37, 6.0, 8.82], [-3.86, 4.52, 9.47], [-2.65, 3.08, 9.69], [-1.18, 1.13, 10.09], [-0.92, 8.2, 10.64], [-1.47, 3.81, 10.92], [-5.28, 5.91, 11.04], [-2.67, 8.57, 12.32], [-4.05, 4.27, 12.39], [-6.93, 6.26, 12.82], [0.86, 6.93, 13.15], [-2.87, 4.96, 13.65], [-1.7, 3.55, 13.89], [-1.45, 8.51, 14.44], [-0.28, 7.1, 14.68], [-4.01, 5.13, 15.18], [-6.6, 5.79, 15.5], [0.9, 7.79, 15.93], [-2.87, 9.85, 16.01], [-3.08, 6.16, 17.31], [-1.66, 8.23, 17.38], [-2.15, 3.85, 17.81], [-4.74, 4.52, 18.14], [-0.48, 8.92, 18.64], [0.7, 7.5, 18.87], [-7.06, 6.1, 19.43], [-3.08, 11.05, 19.67], [-1.62, 9.08, 20.17], [-1.82, 3.38, 20.49], [-4.7, 5.38, 20.92], [-0.88, 1.08, 20.99], [-3.48, 3.71, 22.3], [-4.55, 12.1, 22.48], [0.08, 7.79, 22.49], [-2.4, 8.49, 23.24], [-0.91, 6.55, 23.44], [-4.65, 5.24, 23.92], [-2.36, 3.37, 24.6], [-0.81, 2.43, 25.05], [-1.83, 6.84, 25.07], [1.26, 7.41, 26.15], [-2.16, 9.75, 26.14], [-3.28, 5.12, 25.99], [-0.97, 2.39, 40.76], [-6.67, 7.15, 40.72], [-4.31, 11.27, 39.68], [-6.21, 9.41, 39.68], [0.43, 5.56, 39.72], [-1.21, 3.9, 38.72], [-0.74, 0.86, 38.72], [1.37, 4.78, 37.31], [-4.32, 9.53, 37.31], [-6.5, 5.61, 37.32], [0.75, 2.33, 37.32], [-0.71, 0.88, 35.94], [-1.24, 3.88, 35.94], [0.42, 5.56, 35.05], [-6.21, 9.4, 34.92], [-4.33, 11.28, 34.93], [-6.67, 7.16, 33.9], [-0.98, 2.38, 33.91], [1.37, 6.51, 32.89], [-0.52, 4.62, 32.88], [-5.28, 10.36, 32.8], [0.66, 2.29, 31.84], [-6.41, 5.66, 31.83], [-4.33, 9.53, 30.55], [1.38, 4.76, 30.48], [-0.84, 0.83, 30.5], [-1.1, 3.91, 30.47], [-6.38, 5.67, 29.12], [0.81, 2.2, 29.19], [-5.13, 10.24, 28.24], [-0.26, 4.56, 28.2], [1.15, 6.76, 28.18], [-4.77, 5.57, 40.76], [-2.87, 3.97, 40.72], [-0.52, 8.08, 39.68], [-2.42, 6.23, 39.68], [-3.37, 8.75, 39.72], [-5.0, 7.08, 38.72], [-4.53, 4.04, 38.72], [-2.42, 7.96, 37.31], [-0.53, 6.35, 37.31], [-2.71, 2.43, 37.32], [-3.04, 5.51, 37.32], [-4.51, 4.06, 35.94], [-5.04, 7.06, 35.94], [-3.37, 8.75, 35.05], [-2.42, 6.21, 34.92], [-0.54, 8.09, 34.93], [-2.88, 3.97, 33.9], [-4.77, 5.56, 33.91], [-2.42, 9.68, 32.9], [-4.32, 7.81, 32.9], [-1.48, 7.16, 32.8], [-3.13, 5.47, 31.86], [-2.61, 2.48, 31.85], [-0.53, 6.37, 30.54], [-2.41, 7.95, 30.52], [-4.69, 4.07, 30.53], [-4.86, 7.07, 30.52], [-2.78, 2.53, 29.16], [-3.07, 5.41, 29.16], [-1.48, 7.07, 28.15], [-4.22, 7.69, 28.14], [-2.48, 9.66, 28.22]], "relaxed_positions_A": [[0.15, 4.52, 7.56], [-3.48, 6.42, 7.24], [0.99, 2.34, 7.88], [-3.94, 9.36, 8.17], [-0.12, 0.95, 8.5], [-1.18, 6.0, 8.82], [1.33, 4.52, 9.47], [-5.04, 9.45, 9.69], [-3.58, 7.5, 10.09], [-6.11, 8.2, 10.64], [-3.86, 10.18, 10.92], [-0.08, 5.91, 11.04], [-0.28, 2.21, 12.32], [1.14, 4.27, 12.39], [-1.74, 6.26, 12.82], [-4.34, 6.93, 13.15], [-5.27, 11.33, 13.65], [-4.09, 9.92, 13.89], [0.94, 2.14, 14.44], [-5.47, 7.1, 14.68], [1.18, 5.13, 15.18], [-1.41, 5.79, 15.5], [-4.29, 7.79, 15.93], [-0.48, 3.48, 16.01], [2.11, 6.16, 17.31], [0.73, 1.86, 17.38], [-4.54, 10.22, 17.81], [0.45, 4.52, 18.14], [-5.67, 8.92, 18.64], [-4.5, 7.5, 18.87], [-1.86, 6.1, 19.43], [-0.69, 4.69, 19.67], [0.78, 2.71, 20.17], [-4.21, 9.75, 20.49], [0.49, 5.38, 20.92], [-3.27, 7.46, 20.97], [-5.9, 10.08, 22.28], [-2.13, 5.75, 22.37], [-5.09, 7.8, 22.5], [-0.06, 2.3, 23.26], [-5.98, 6.51, 23.51], [0.36, 5.29, 23.86], [-4.57, 9.73, 24.5], [-3.16, 8.62, 25.04], [-6.86, 6.97, 25.07], [-4.22, 7.37, 26.07], [-0.1, 3.69, 26.21], [1.94, 5.19, 25.61], [-5.04, 4.52, 7.56], [1.71, 6.42, 7.24], [-1.4, 8.71, 7.88], [-1.54, 2.99, 8.17], [-2.51, 7.32, 8.5], [-6.37, 6.0, 8.82], [-3.86, 4.52, 9.47], [-2.65, 3.08, 9.69], [-1.18, 1.13, 10.09], [-0.92, 8.2, 10.64], [-1.47, 3.81, 10.92], [-5.28, 5.91, 11.04], [-2.67, 8.57, 12.32], [-4.05, 4.27, 12.39], [-6.93, 6.26, 12.82], [0.86, 6.93, 13.15], [-2.87, 4.96, 13.65], [-1.7, 3.55, 13.89], [-1.45, 8.51, 14.44], [-0.28, 7.1, 14.68], [-4.01, 5.13, 15.18], [-6.6, 5.79, 15.5], [0.9, 7.79, 15.93], [-2.87, 9.85, 16.01], [-3.08, 6.16, 17.31], [-1.66, 8.23, 17.38], [-2.15, 3.85, 17.81], [-4.74, 4.52, 18.14], [-0.48, 8.92, 18.64], [0.7, 7.5, 18.87], [-7.06, 6.1, 19.43], [-3.08, 11.05, 19.67], [-1.62, 9.08, 20.17], [-1.82, 3.38, 20.49], [-4.7, 5.38, 20.92], [-0.88, 1.08, 21.02], [-3.47, 3.72, 22.34], [-4.54, 12.11, 22.5], [0.1, 7.79, 22.51], [-2.37, 8.48, 23.26], [-0.93, 6.58, 23.48], [-4.7, 5.24, 23.94], [-2.34, 3.38, 24.57], [-0.8, 2.41, 25.05], [-1.82, 6.86, 25.13], [1.26, 7.44, 26.16], [-2.16, 9.76, 26.13], [-3.28, 5.09, 26.01], [-0.97, 2.38, 40.79], [-6.66, 7.15, 40.75], [-4.31, 11.26, 39.7], [-6.2, 9.4, 39.7], [0.43, 5.55, 39.74], [-1.21, 3.89, 38.74], [-0.73, 0.85, 38.75], [1.37, 4.77, 37.33], [-4.32, 9.52, 37.34], [-6.5, 5.6, 37.35], [0.76, 2.32, 37.35], [-0.71, 0.87, 35.97], [-1.24, 3.87, 35.97], [0.42, 5.55, 35.07], [-6.21, 9.39, 34.95], [-4.33, 11.27, 34.95], [-6.67, 7.15, 33.92], [-0.98, 2.37, 33.94], [1.38, 6.5, 32.93], [-0.54, 4.61, 32.91], [-5.27, 10.33, 32.81], [0.66, 2.27, 31.86], [-6.41, 5.65, 31.86], [-4.33, 9.53, 30.56], [1.38, 4.76, 30.56], [-0.86, 0.83, 30.52], [-1.08, 3.9, 30.47], [-6.37, 5.66, 29.14], [0.76, 2.2, 29.22], [-5.19, 10.29, 28.27], [-0.24, 4.62, 28.19], [1.2, 6.58, 28.22], [-4.76, 5.56, 40.79], [-2.87, 3.96, 40.75], [-0.51, 8.07, 39.7], [-2.41, 6.22, 39.7], [-3.36, 8.74, 39.74], [-5.0, 7.07, 38.74], [-4.53, 4.03, 38.75], [-2.42, 7.95, 37.33], [-0.52, 6.34, 37.34], [-2.7, 2.42, 37.35], [-3.03, 5.5, 37.35], [-4.5, 4.05, 35.97], [-5.03, 7.05, 35.97], [-3.37, 8.74, 35.07], [-2.41, 6.2, 34.95], [-0.53, 8.08, 34.95], [-2.87, 3.96, 33.92], [-4.77, 5.55, 33.94], [-2.42, 9.68, 32.91], [-4.31, 7.79, 32.92], [-1.47, 7.15, 32.81], [-3.13, 5.46, 31.87], [-2.61, 2.48, 31.86], [-0.53, 6.35, 30.56], [-2.41, 7.94, 30.53], [-4.67, 4.03, 30.51], [-4.87, 7.09, 30.52], [-2.77, 2.55, 29.22], [-3.07, 5.42, 29.2], [-1.46, 7.09, 28.18], [-4.27, 7.73, 28.11], [-2.56, 9.62, 28.21]], "largest_force_eV_per_A": 0.009}, "run_times": ["structure search with the learned potential PET-MAD and D3 (160 atoms): 566 s on 16 vCPUs (AMD EPYC).", "r²SCAN+rVV10 potentials and edges of a bulk crystal in our DFT code (12 atoms): 7 s on 16 vCPUs (AMD EPYC).", "HSE06 band edges of a bulk crystal in our DFT code (12 atoms): 18 s on 16 vCPUs (Intel Xeon).", "r²SCAN+rVV10 relaxation of a slab in our DFT code, 7 runs (64 to 160 atoms): 65 to 708 s each on 16 vCPUs (AMD EPYC).", "r²SCAN+rVV10 single point of a slab in our DFT code, 3 runs (160 atoms): 251 to 332 s each on 60 vCPUs (AMD EPYC, Intel Xeon).", "r²SCAN+rVV10 single point of a slab in our DFT code, 4 runs (64 to 96 atoms): 40 to 98 s each on 16 vCPUs (AMD EPYC)."]}